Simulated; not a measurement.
{"material": "C2/m Nb₂Se(100) on P-3m1 Nd₂O₃(0001)", "family": "metals on semiconductors and insulators", "design": {"substrate": "Nd2O3", "film": "Nb2Se", "fit": 1}, "method": "One abrupt interface between two stoichiometric slabs in vacuum, at 0 K, with the film strained to the substrate. Indices are on the axes of each space group's standard setting. Each crystal was relaxed beforehand in r²SCAN+rVV10 in VASP. The learned potential PET-MAD ranked its faces and endings, and with D3 chose the arrangement, and but for magnetic metals and some other magnets set the film's thinning and inner displacements and each slab's far face, which DFT holds as they are. r²SCAN+rVV10 in our DFT code (PAW, 480 eV, dipole correction) relaxed up to 6 Å on each side of the interface, and the same atoms of each slab alone, for up to three pairs of endings. The values are those of the pair with the highest work of separation less the cost of its two cuts, which is the potential's less what the bare slabs gain in DFT. Band edges are those of the unstrained bulk crystals in HSE06, plus any spin–orbit shift from r²SCAN in VASP, lined up by the atoms' potentials in each slab's middle, and followed to the interface along any field there.", "check_against_measurements": {"summary": "The barriers were compared with published measurements on 249 pairs, whatever face was measured and with a pair's two barriers related by its measured gap, and were 0.45 eV off for electrons and 0.53 for holes (root mean square), with the largest misses on wide gaps. Their differences between two substrates under one metal beat predicting none, though for electrons only narrowly without the gaps of over 5 eV, but those between two metals on one substrate didn't: they were 0.44 eV off against 0.38, though 70% of those measured at 0.2 eV or more had the right sign. The works were compared with those of 62 pairs, mostly from liquid drops on ceramics or glass and then raised by 28% (the median by which the solid metals' calculated surface energies exceed their liquids' measured surface tensions), and were 0.76 J/m² too high on average, most of all on nitrides, SiC and diamond, and their differences were worse than predicting none (1.04 against 0.54 J/m²). The dipole is unchecked. Where two metals' barriers were calculated to differ by 0.65 eV or more, the measured difference was typically a third of that, so a ranking of metals is the calculation's, and may not hold in real contacts. The 25 electron barriers that were calculated at 0.6 eV or less, with 1.5 eV or more for holes, were 0.5 eV too low on average. About a fifth of the library was added after this comparison: most of its magnets, ordered alloys and semimetals, every crystal of over 24 atoms, and those with Pr, Nd or a noble gas. Eleven electron barriers with those metals, seven of them Cr's, were then 0.77 eV off, or 0.43 without Cr on BN, which was 2.2 eV too low. Three more were stopped unfinished.", "properties": {"electron barrier": {"bar": "missed, with an error in a change of substrate of 0.63 eV, against a bar of 0.40 and 1.31 for predicting no change", "least_change_taken_as_resolved": "0.65 eV"}, "hole barrier": {"bar": "missed, with an error in a change of substrate of 0.80 eV, against a bar of 0.40 and 1.71 for predicting no change", "least_change_taken_as_resolved": "0.8 eV"}}, "failed": {"a barrier's change between two metals on one substrate": "an error of 0.44 eV, against a bar of 0.40 and 0.38 for predicting no change", "work of separation": "an error in a change of 1.04 J/m², against a bar of 0.45 and 0.54 for predicting no change"}}, "known_limit": "Against measurements of liquid metals on crystals with a gap, this method's works of separation did worse than predicting no change. They are those of ideal, clean faces, and can be many times the measured ones, above all on diamond, SiC and nitrides.", "warnings": ["The 4f electrons of Nd are held in the core, as for a trivalent atom, by pslibrary's PAW files with an added f projector that was set by agreement with VASP.", "In real Nd₂O₃, 4f levels can lie inside this gap, which may then be narrower by half an eV or more, and neither code has them.", "Nothing tests how far the two crystals would react in time, or whether this interface could be grown. Other faces, endings or oxygen contents can give very different values."], "caution": "Some of these results are doubtful; see the notes after them.", "substrate": {"formula": "Nd2O3", "space_group": "P-3m1", "lattice_lengths_A": [3.841, 3.841, 5.984], "face": "(0001)", "cells_in_the_ending": 1, "outer_planes_before_relaxing": "O, Nd at 0.6 Å, O at 2.1 Å", "on_the_relaxed_bare_face": "each element's outermost atom lies at a depth of 0.0 Å for O and 0.6 Å for Nd", "hse06_gap_eV": 5.27, "r2scan_rvv10_gap_without_spin_orbit_coupling_eV": 4.22, "spin_orbit_coupling_included": true, "bare_ionisation_energy_eV": 6.73, "bare_electron_affinity_eV": 1.46}, "film": {"formula": "Nb2Se", "space_group": "C2/m", "lattice_lengths_A": [13.995, 3.426, 9.312], "face": "(100)", "cells_in_the_ending": 1, "outer_planes_before_relaxing": "Nb₂Se, Se at 0.9 Å, Nb at 2.0 Å, Nb₂ at 2.4 Å", "on_the_relaxed_bare_face": "each element's outermost atom lies at a depth of 0.0 Å for Se and 0.2 Å for Nb", "note": "The lattice lengths are the unstrained crystal's, and the bare levels the strained film's.", "bare_work_function_eV": 4.02}, "fit": "2 cells of Nb₂Se(100) on 5 of Nd₂O₃(0001), with [010] along [1-100], in 63.9 Å² and 148 atoms; the film is strained by +3.1% and −2.9% in the plane and −0.2% along its normal", "values": {"electron_barrier_eV": 1.37, "hole_barrier_eV": 3.91, "work_of_separation_J_per_m2": 1.22, "shortest_distance_across_A": 2.04, "interface_dipole_eV": 1.19}, "standard_errors": {}, "definitions": {"electron_barrier_eV": "The substrate's conduction edge less the Fermi level.", "hole_barrier_eV": "The Fermi level less the substrate's valence edge.", "work_of_separation_J_per_m2": "The energy to part the interface into two relaxed slabs, with the film still strained.", "shortest_distance_across_A": "The shortest distance between an atom of the substrate and one of the film.", "interface_dipole_eV": "How far joining raises the film's levels against the substrate's, from where a common vacuum level puts them."}, "search": ["the learned potential PET-MAD, with D3's dispersion, relaxed 32 placings, and has a work of separation of 1.43 J/m² for this one", "Nd₂O₃ ends, before relaxing and in one cell of its face, in O, Nd at 0.6 Å, O at 2.1 Å", "Nb₂Se ends, before relaxing and in one cell of its face, in Nb₂Se, Se at 0.9 Å, Nb at 2.0 Å, Nb₂ at 2.4 Å", "the potential has no spin, and was given La in place of Nd"], "other_endings": [], "bonding": "shortest distance across 2.04 Å (Nb–O, the film's atom first); contacts within 1.17 times their covalent radii and 0.7 Å of both atoms' shortest: Nb–O 7.8 per nm² at 2.04–2.40 Å, Se–Nd 9.4 per nm² at 3.13–3.61 Å", "structure": {"cell_A": [[0.0, 6.653, 0.0], [-9.603, -3.327, 0.0], [0.0, 0.0, 50.4]], "symbols": "O Nd O Nd O O Nd O Nd O O Nd O Nd O O Nd O Nd O O Nd O Nd O O Nd O Nd O O Nd O Nd O O Nd O Nd O O Nd O Nd O O Nd O Nd O O Nd O Nd O O Nd O Nd O O Nd O Nd O O Nd O Nd O O Nd O Nd O O Nd O Nd O O Nd O Nd O O Nd O Nd O O Nd O Nd O O Nd O Nd O Se Nb Nb Se Nb Nb Nb Nb Se Nb Nb Se Se Nb Nb Se Nb Nb Nb Nb Se Nb Nb Se Se Nb Nb Se Nb Nb Nb Nb Se Nb Nb Se Se Nb Nb Se Nb Nb Nb Nb Se Nb Nb Se", "substrate_atoms": 100, "positions_from_the_learned_potential_A": [[-7.68, 2.22, 6.82], [-5.76, 1.11, 7.5], [-7.68, 0.01, 9.07], [-7.68, 2.22, 10.6], [-5.76, 1.11, 11.3], [-7.68, 2.22, 13.11], [-5.76, 1.11, 13.75], [-7.68, 0.0, 15.23], [-7.68, 2.22, 16.7], [-5.76, 1.11, 17.35], [-7.68, 2.22, 19.09], [-5.76, 1.11, 19.73], [-7.68, 0.0, 21.21], [-7.68, 2.22, 22.69], [-5.76, 1.11, 23.33], [-7.74, 2.24, 25.21], [-5.79, 1.11, 25.85], [-7.34, 0.25, 27.58], [-7.49, 2.2, 29.11], [-5.45, 0.94, 29.98], [-3.84, 2.22, 6.82], [-1.92, 1.11, 7.5], [-3.84, 0.01, 9.07], [-3.84, 2.22, 10.6], [-1.92, 1.11, 11.3], [-3.84, 2.22, 13.11], [-1.92, 1.11, 13.75], [-3.84, 0.0, 15.23], [-3.84, 2.22, 16.7], [-1.92, 1.11, 17.35], [-3.84, 2.22, 19.09], [-1.92, 1.11, 19.73], [-3.84, 0.0, 21.21], [-3.84, 2.22, 22.69], [-1.92, 1.11, 23.33], [-3.86, 2.2, 25.15], [-1.99, 1.13, 25.81], [-4.06, -0.24, 27.54], [-3.71, 2.09, 28.83], [-2.67, 0.71, 30.74], [-5.76, -1.11, 6.82], [-3.84, 4.43, 7.5], [-5.76, 3.33, 9.07], [-5.76, -1.11, 10.6], [-3.84, 4.44, 11.3], [-5.76, -1.11, 13.11], [-3.84, 4.44, 13.75], [-5.76, 3.33, 15.23], [-5.76, -1.11, 16.7], [-3.84, 4.44, 17.35], [-5.76, -1.11, 19.09], [-3.84, 4.44, 19.73], [-5.76, 3.33, 21.21], [-5.76, -1.11, 22.69], [-3.84, 4.44, 23.33], [-5.77, -1.12, 25.16], [-3.84, 4.42, 25.82], [-5.57, 3.04, 27.48], [-5.86, -1.11, 28.92], [-4.2, 4.22, 29.85], [-0.0, 2.22, 6.82], [-7.68, -2.22, 7.5], [-9.6, -3.32, 9.07], [-0.0, 2.22, 10.6], [-7.68, -2.22, 11.3], [-9.6, -1.11, 13.11], [-7.68, -2.22, 13.75], [0.0, 0.0, 15.23], [-9.6, -1.11, 16.7], [-7.68, -2.22, 17.35], [-9.6, -1.11, 19.09], [-7.68, -2.22, 19.73], [0.0, 0.0, 21.21], [-9.6, -1.11, 22.69], [-7.68, -2.22, 23.33], [-9.57, -1.13, 25.41], [-7.58, -2.24, 25.87], [-1.51, 0.92, 28.13], [-9.59, -0.88, 28.79], [-7.91, -2.35, 28.3], [-1.92, 5.54, 6.82], [-0.0, 4.43, 7.5], [-1.92, 3.33, 9.07], [-1.92, 5.54, 10.6], [-9.6, 1.11, 11.3], [-1.92, 5.54, 13.11], [-0.0, 4.44, 13.75], [-1.92, 3.33, 15.23], [-1.92, 5.54, 16.7], [-0.0, 4.44, 17.35], [-1.92, 5.54, 19.09], [-0.0, 4.44, 19.73], [-1.92, 3.33, 21.21], [-1.92, 5.54, 22.69], [-0.0, 4.44, 23.33], [-1.88, 5.57, 25.22], [-0.01, 4.43, 25.89], [-2.2, 3.51, 27.45], [-2.11, 5.47, 28.92], [-9.56, 1.56, 28.32], [-5.28, 4.11, 43.58], [-3.2, 2.45, 43.38], [-0.97, 4.12, 43.07], [-8.49, -0.87, 42.73], [-6.08, 2.44, 41.62], [-3.64, 4.1, 41.2], [-1.24, 5.79, 40.92], [-8.38, 0.8, 40.63], [-5.96, 4.09, 39.59], [-3.94, 2.4, 38.82], [-1.54, 4.15, 38.78], [-9.1, 2.47, 38.63], [-5.68, -0.92, 36.57], [-3.65, 4.06, 36.42], [-1.25, 5.81, 36.39], [-8.82, 0.78, 35.54], [-6.33, 4.1, 34.54], [-3.95, 2.41, 34.24], [-1.56, 4.09, 34.07], [-8.73, 2.52, 33.52], [-6.27, -0.94, 32.46], [-4.08, 4.09, 31.84], [-1.82, 5.87, 31.99], [-9.48, 0.76, 31.58], [-5.28, 0.78, 43.58], [-3.2, -0.88, 43.38], [-0.97, 0.79, 43.07], [-8.49, 2.46, 42.73], [-6.08, -0.89, 41.62], [-3.64, 0.77, 41.2], [-1.24, 2.46, 40.92], [-8.38, -2.53, 40.63], [-5.96, 0.77, 39.59], [-3.94, -0.93, 38.82], [-1.54, 0.82, 38.78], [-9.1, -0.85, 38.63], [-5.68, 2.4, 36.57], [-3.65, 0.74, 36.42], [-1.25, 2.48, 36.39], [-8.81, -2.54, 35.61], [-6.34, 0.74, 34.54], [-3.96, -0.89, 34.24], [-1.57, 0.8, 34.11], [-8.71, -0.97, 33.52], [-6.28, 2.47, 32.52], [-4.39, 0.79, 31.89], [-1.85, 2.31, 31.86], [-9.2, -2.56, 31.37]], "relaxed_positions_A": [[-7.68, 2.22, 6.82], [-5.76, 1.11, 7.5], [-7.68, 0.01, 9.07], [-7.68, 2.22, 10.6], [-5.76, 1.11, 11.3], [-7.68, 2.22, 13.11], [-5.76, 1.11, 13.75], [-7.68, 0.0, 15.23], [-7.68, 2.22, 16.7], [-5.76, 1.11, 17.35], [-7.68, 2.22, 19.09], [-5.76, 1.11, 19.73], [-7.68, 0.0, 21.21], [-7.68, 2.22, 22.69], [-5.76, 1.11, 23.33], [-7.74, 2.26, 25.14], [-5.78, 1.13, 25.76], [-7.35, 0.28, 27.37], [-7.48, 2.19, 28.88], [-5.53, 0.99, 29.71], [-3.84, 2.22, 6.82], [-1.92, 1.11, 7.5], [-3.84, 0.01, 9.07], [-3.84, 2.22, 10.6], [-1.92, 1.11, 11.3], [-3.84, 2.22, 13.11], [-1.92, 1.11, 13.75], [-3.84, 0.0, 15.23], [-3.84, 2.22, 16.7], [-1.92, 1.11, 17.35], [-3.84, 2.22, 19.09], [-1.92, 1.11, 19.73], [-3.84, 0.0, 21.21], [-3.84, 2.22, 22.69], [-1.92, 1.11, 23.33], [-3.85, 2.2, 25.04], [-2.01, 1.14, 25.76], [-4.08, -0.23, 27.32], [-3.67, 2.1, 28.74], [-2.69, 0.61, 30.47], [-5.76, -1.11, 6.82], [-3.84, 4.43, 7.5], [-5.76, 3.33, 9.07], [-5.76, -1.11, 10.6], [-3.84, 4.44, 11.3], [-5.76, -1.11, 13.11], [-3.84, 4.44, 13.75], [-5.76, 3.33, 15.23], [-5.76, -1.11, 16.7], [-3.84, 4.44, 17.35], [-5.76, -1.11, 19.09], [-3.84, 4.44, 19.73], [-5.76, 3.33, 21.21], [-5.76, -1.11, 22.69], [-3.84, 4.44, 23.33], [-5.77, -1.12, 25.08], [-3.85, 4.4, 25.75], [-5.58, 3.11, 27.23], [-5.84, -1.05, 28.71], [-4.23, 4.24, 29.62], [-0.0, 2.22, 6.82], [-7.68, -2.22, 7.5], [-9.6, -3.32, 9.07], [-0.0, 2.22, 10.6], [-7.68, -2.22, 11.3], [-9.6, -1.11, 13.11], [-7.68, -2.22, 13.75], [0.0, 0.0, 15.23], [-9.6, -1.11, 16.7], [-7.68, -2.22, 17.35], [-9.6, -1.11, 19.09], [-7.68, -2.22, 19.73], [0.0, 0.0, 21.21], [-9.6, -1.11, 22.69], [-7.68, -2.22, 23.33], [-9.57, -1.14, 25.39], [-7.55, -2.23, 25.81], [-1.53, 0.91, 28.01], [-9.61, -0.87, 28.62], [-7.86, -2.31, 28.19], [-1.92, 5.54, 6.82], [-0.0, 4.43, 7.5], [-1.92, 3.33, 9.07], [-1.92, 5.54, 10.6], [-9.6, 1.11, 11.3], [-1.92, 5.54, 13.11], [0.0, 4.44, 13.75], [-1.92, 3.33, 15.23], [-1.92, 5.54, 16.7], [0.0, 4.44, 17.35], [-1.92, 5.54, 19.09], [0.0, 4.44, 19.73], [-1.92, 3.33, 21.21], [-1.92, 5.54, 22.69], [0.0, 4.44, 23.33], [-1.88, 5.58, 25.16], [-0.0, 4.43, 25.81], [-2.22, 3.48, 27.28], [-2.17, 5.46, 28.72], [-9.59, 1.53, 28.16], [-5.26, 4.06, 43.35], [-3.19, 2.4, 43.15], [-0.96, 4.07, 42.84], [-8.48, -0.91, 42.5], [-6.07, 2.39, 41.38], [-3.63, 4.05, 40.96], [-1.22, 5.74, 40.69], [-8.37, 0.75, 40.4], [-5.95, 4.05, 39.36], [-3.93, 2.35, 38.59], [-1.53, 4.1, 38.55], [-9.09, 2.43, 38.4], [-5.67, -0.97, 36.33], [-3.64, 4.02, 36.19], [-1.23, 5.76, 36.16], [-8.81, 0.73, 35.34], [-6.33, 4.05, 34.3], [-3.93, 2.37, 33.99], [-1.54, 4.03, 33.83], [-8.65, 2.43, 33.35], [-6.21, -0.97, 32.23], [-4.02, 4.03, 31.64], [-1.76, 5.84, 31.77], [-9.42, 0.71, 31.37], [-5.26, 0.73, 43.35], [-3.19, -0.92, 43.15], [-0.96, 0.75, 42.84], [-8.48, 2.41, 42.5], [-6.07, -0.93, 41.38], [-3.63, 0.72, 40.96], [-1.22, 2.41, 40.69], [-8.37, -2.57, 40.4], [-5.95, 0.72, 39.36], [-3.93, -0.98, 38.59], [-1.53, 0.77, 38.55], [-9.09, -0.9, 38.4], [-5.67, 2.36, 36.33], [-3.64, 0.69, 36.19], [-1.23, 2.44, 36.16], [-8.79, -2.58, 35.37], [-6.37, 0.72, 34.29], [-3.93, -0.96, 33.98], [-1.56, 0.72, 33.85], [-8.63, -0.97, 33.33], [-6.24, 2.44, 32.26], [-4.3, 0.77, 31.76], [-1.8, 2.25, 31.62], [-9.17, -2.6, 31.19]], "largest_force_eV_per_A": 0.077}, "notes_on_the_results": {"warnings": ["The joined cell has rearranged, moving an atom of O in Nd₂O₃ by 2.0 Å, and another search could end elsewhere."]}, "run_times": ["structure search with the learned potential PET-MAD and D3 (148 atoms): 376 s on 16 vCPUs (AMD EPYC).", "r²SCAN+rVV10 potentials and edges of a bulk crystal in our DFT code (5 atoms): 8 s on 16 vCPUs (AMD EPYC).", "HSE06 band edges of a bulk crystal in our DFT code (5 atoms): 29 s on 16 vCPUs (AMD EPYC).", "r²SCAN+rVV10 relaxation of a slab in our DFT code, 3 runs (48 to 148 atoms): 129 to 1,240 s each on 16 vCPUs (Intel Xeon).", "r²SCAN+rVV10 single point of a slab in our DFT code (148 atoms): 344 s on 60 vCPUs (Intel Xeon).", "r²SCAN+rVV10 single point of a slab in our DFT code, 2 runs (48 to 100 atoms): 51 to 193 s each on 16 vCPUs (Intel Xeon)."]}